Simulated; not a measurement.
{"property": "segregation of a dopant, solute or vacancy to a planar fault", "host": "ZrN", "host_structure": "rock-salt", "fault": "coherent twin boundary through the cations on (1 1 1)", "guest": "Hf on a site of Zr", "series": ["Guests on sites of Zr at the coherent twin boundary through the cations on (1 1 1) in rock-salt ZrN"], "definition": "A segregation energy is that of the cell with the guest at a site, less that with it at the reference, 8.0 Å from the fault's middle. A negative one means that the fault binds the guest. The crystal is mirrored across the boundary.", "method": "r²SCAN, with plane waves and PAW, in a fixed periodic cell of 252 sites, in which the faults lie 19 Å apart and the guest 9.7 Å from its images. The learned potential PET-MAD, which knows no charge, relaxed 12 starts, with the guest or its neighbours pushed off each site. r²SCAN relaxed every atom, from each ideal site, keeping each start's symmetry. The plane waves faded out smoothly about a cutoff of 510 eV, with Gaussian smearing of 0.2 eV, and energies are taken to zero width. It was relaxed on 3×3×1 k-points, and its energy is on 8×8×2. The DFT code's search for lower electronic states ran on each final structure, on the coarser mesh, and included magnetic ones. PBEsol and RPBE repeated the main sites as single points on r²SCAN's structures, at 480 and 480 eV. The structures were scaled by 0.993 for PBEsol and 1.007 for RPBE, which brings the pure host to that functional's own volume. There is no spin–orbit coupling, and no vibration or temperature. Neighbours are listed out to 2.80 Å, or to 1.22 times the nearest one's distance if that is more. The guest was also pushed 0.3 Å and relaxed again, at the twin's own site along the normal and both ways in the plane, and at the farthest site along the normal.", "known_errors": "These segregation energies haven't been checked against measurements. Wider or longer cells, or denser k-meshes, moved the energies of ten substitutional solutes in nonmagnetic elemental metals by 0.005 eV (5%) on average, and at most by 0.02. Larger cells weren't tried in compounds. A search with three times the starts and no symmetry changed one of 13 cases drawn at random, none of them an interstitial, by over 0.01 eV. That was Ni in TiN, by 0.06, which can leave its site in several directions. A metal's expansion is an estimate, corrected by the finer mesh's stress and a guessed stiffness, and can differ by 0.05 Å from its relaxed structure's.", "segregation_energy_on_the_site_nearest_the_fault's_middle_eV": {"r2SCAN": 0.115, "PBEsol": 0.076, "RPBE": 0.084}, "agreement": "The methods agree on the sign. They span 0.039, or 43% of their mean size.", "lowest_site_near_the_fault": {"height_ang": -2.68, "segregation_energy_eV": {"r2SCAN": -0.064, "PBEsol": -0.045, "RPBE": -0.053}}, "sites": [{"height_ang": 0.0, "segregation_energy_eV": {"r2SCAN": 0.115, "PBEsol": 0.076, "RPBE": 0.084}, "r2SCAN": {"without_the_guest": {"neighbours_ang": "6 N at 2.339", "bader_charge_e": 1.74}, "neighbours_ang": "6 N at 2.315", "move_off_the_site_ang": 0.0, "bader_charge_e": 1.85, "segregation_on_the_coarser_mesh_eV": 0.119}}, {"height_ang": -2.68, "segregation_energy_eV": {"r2SCAN": -0.064, "PBEsol": -0.045, "RPBE": -0.053}, "r2SCAN": {"without_the_guest": {"neighbours_ang": "3 N at 2.266, 3 N at 2.285", "bader_charge_e": 2.06}, "neighbours_ang": "3 N at 2.227, 3 N at 2.256", "move_off_the_site_ang": 0.01, "bader_charge_e": 2.2, "segregation_on_the_coarser_mesh_eV": -0.059}}, {"height_ang": -5.34, "segregation_energy_eV": {"r2SCAN": 0.023}, "r2SCAN": {"without_the_guest": {"neighbours_ang": "3 N at 2.289, 3 N at 2.311", "bader_charge_e": 1.95}, "neighbours_ang": "3 N at 2.246, 3 N at 2.269", "move_off_the_site_ang": 0.0, "bader_charge_e": 2.14, "segregation_on_the_coarser_mesh_eV": 0.018}}, {"height_ang": -7.97, "role": "the reference", "stands_at_eV": 0.0, "r2SCAN": {"without_the_guest": {"neighbours_ang": "3 N at 2.286, 3 N at 2.297", "bader_charge_e": 1.98}, "neighbours_ang": "3 N at 2.247, 3 N at 2.258", "move_off_the_site_ang": 0.0, "bader_charge_e": 2.15}}], "change_in_the_fault's_energy_for_each_percent_of_those_sites_mJ_per_m2": {"about": "It's an estimate for dilute guests spread at random, with no segregation. One part sums the energies on the 3 atomic planes of Zr nearest the fault, and is uncertain by about 1.2, from the reference alone. The other is from the fault's own stress, as each per cent changes the lattice by −0.013%, taken as alike along all axes.", "r2SCAN": -0.9, "its_parts": {"from_the_sites": -0.2, "from_the_lattice": -0.7}}, "relaxation_volume_at_the_reference_from_the_cell's_pressure_r2SCAN_ang3": -1.0, "clean_fault_r2SCAN": {"energy_mJ_per_m2": 43.8, "expansion_along_the_normal_ang": 0.08, "volume_for_each_site_ang3": 12.1}, "perfect_crystal_r2SCAN": {"space_group": "Fm-3m (225)", "unstrained_cell_to_which_the_indices_refer": {"a_ang": 4.586, "b_ang": 4.586, "c_ang": 4.586, "alpha": 90.0, "beta": 90.0, "gamma": 90.0}, "bulk_modulus_at_fixed_shape_and_sites_GPa": 262}, "structures_r2SCAN": {"about": "The atoms are those nearest the guest, in Å from it, with z along the fault's normal.", "cell_ang": [[9.729, 0.0, 0.0], [-4.864, 8.425, 0.0], [0.0, 0.0, 37.212]], "at_a_height_of_0.0_ang": ["Hf 0.000 0.000 0.000", "N -1.603 -0.926 -1.390", "N -1.603 -0.926 1.390", "N 0.000 1.851 -1.390", "N 0.000 1.851 1.390", "N 1.603 -0.926 -1.390", "N 1.603 -0.926 1.390", "Zr 1.623 2.806 0.000", "Zr -1.619 -2.808 0.000", "Zr 3.242 0.002 0.000", "Zr 1.619 -2.808 0.000", "Zr -3.242 0.002 0.000", "Zr -1.623 2.806 0.000", "Zr 1.621 0.936 -2.681", "Zr 1.621 0.936 2.681", "Zr 0.000 -1.872 -2.681", "Zr 0.000 -1.872 2.681", "Zr -1.621 0.936 -2.681", "Zr -1.621 0.936 2.681", "N 0.000 0.000 -3.989", "N 0.000 0.000 3.989", "N 3.244 1.873 -1.401", "N 3.244 1.873 1.401", "N 0.000 -3.746 -1.401", "N 0.000 -3.746 1.401", "N -3.244 1.873 -1.401", "N -3.244 1.873 1.401"], "at_the_reference": ["Hf 0.000 0.000 0.000", "N 1.594 0.920 1.289", "N 0.000 -1.841 1.289", "N -1.594 0.920 1.289", "N -1.594 -0.921 -1.307", "N 0.000 1.841 -1.307", "N 1.594 -0.921 -1.307", "Zr -1.622 -0.937 2.640", "Zr 0.000 1.873 2.640", "Zr 1.622 -0.937 2.640", "Zr 1.625 2.816 0.002", "Zr -1.626 -2.815 0.002", "Zr 3.251 0.000 0.002", "Zr 1.626 -2.815 0.002", "Zr -3.251 0.000 0.002", "Zr -1.625 2.816 0.002", "Zr 1.624 0.938 -2.662", "Zr 0.000 -1.876 -2.662", "Zr -1.624 0.938 -2.662", "N 3.241 -1.871 1.313", "N 0.000 3.742 1.313", "N -3.241 -1.871 1.313", "N 0.000 0.000 -3.967", "N 3.240 1.871 -1.327", "N 0.000 -3.742 -1.327", "N -3.240 1.871 -1.327", "N 0.000 0.000 3.984"]}, "run_times": ["r²SCAN relaxation of the perfect crystal, in the DFT code (2 atoms): 22 s on 8 vCPUs (AMD EPYC).", "a search of a boundary's structures on the learned potential PET-MAD (28 atoms): 44 s on 16 vCPUs (Intel Xeon).", "r²SCAN relaxation of a fault, with single points of it and of the perfect crystal, in the DFT code (28 atoms): 509 s on 16 vCPUs (AMD EPYC).", "a search of a guest's sites and forms on the learned potential PET-MAD (252 atoms): 59 s on 16 vCPUs (AMD EPYC).", "r²SCAN runs of the wide cell without a guest, in the DFT code, 2 runs (252 atoms): 289 to 936 s each on 16 vCPUs (AMD EPYC, Intel Xeon).", "r²SCAN relaxation and single point of a guest at one site, in the DFT code, 8 runs (252 atoms): 1,399 to 5,386 s each on 32 vCPUs (AMD EPYC, Intel Xeon).", "PBEsol search for the perfect crystal's volume, in the DFT code (2 atoms): 23 s on 8 vCPUs (Intel Xeon).", "PBEsol single points on r²SCAN's structures, in the DFT code, 2 runs (252 atoms): 34 s each on one H100.", "PBEsol single points on r²SCAN's structures, in the DFT code (252 atoms): 1,395 s on 16 vCPUs (Intel Xeon).", "RPBE search for the perfect crystal's volume, in the DFT code (2 atoms): 23 s on 8 vCPUs (Intel Xeon).", "RPBE single points on r²SCAN's structures, in the DFT code, 3 runs (252 atoms): 1,221 to 6,828 s each on 16 vCPUs (AMD EPYC 9755, Intel Xeon)."]}